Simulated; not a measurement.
{"series": "Wet etching by OH⁻, with 3 further water molecules: MF₂(H₂O)–OM(OH)₂(H₂O)", "what_changes": "the element M", "about": "These values are gathered from the members' own records, and the series may have further members that aren't given here. A pair of members is compared in the methods that have both. The methods disagree on it if two put it in opposite orders, each by more than any stated margin, and it's otherwise too close to tell if one is within that margin. Signs are counted likewise. A percentage is null where the mean size is within the margin. Agreement between methods doesn't show that they're right.", "quantities": [{"quantity": "the free-energy barrier at 25 °C, in kJ/mol, as the largest rise from the separate reactants, their complex or an intermediate", "methods_and_checks": ["Each cluster is a free molecule, whose name gives the bond that breaks after a dash, or as atoms 1 and 2 of its SMILES, and one step's rate isn't a film's etch rate. The functionals' values are def2-TZVPD single points by PySCF 2.15.1, in SMD water unless another continuum is named, on B3LYP-D4's structures, which a learned potential proposed, and with B3LYP-D4's vibrations. Any CCSD(T) is Psi4 1.11's DLPNO, with MP2's correction to the basis limit and ωB97M-V's solvation. The separate reactants are the cluster alone, and the etchant with its waters, each at 1 mol/L but for water, which is pure. Every method's barrier is along the path whose top is the lowest found by ωB97M-V, though it may start from a minimum beside that path, and every method's highest free energy is on that same path, which needn't be the lowest by the other methods. These calculations missed their check against measurements. ωB97M-V's barriers are 13 kJ/mol (17%) off on average for molecules in water, and order 49 of 53 clearly different pairs rightly, but its differences are about as far off as the measured ones are large. Against films' etch rates it's 27 kJ/mol (30%) off for Si, Ge and their compounds, and 44 (54%) too low for metals' oxides. It orders only 24 of 35 clear pairs of films rightly, and wrongly makes nitride faster than silica in dilute HF, and Ge slower than Si in H₂O₂.", "A metal starts with at most four neighbours here, fewer than it has in many solids, and so may react far more easily than its film. Its levels include its uptake of water, which is taken to be fast, so they aren't like for like with a nonmetal's. It can take up only the case's own few waters, which it shares with any second metal, so it may still have too few.", "Water's own path also runs in such a bath, so a barrier above water's doesn't mean that this etchant slows the step."], "members": [{"member": "AlF₂(H₂O)–OAl(OH)₂(H₂O)", "note": "Hydrolysis. The cluster's form has OH(Al) and OH(Al)(Al) in place of the named form's O(Al)(Al) and OH₂(Al), since none was found that is clearly lower by ωB97M-V.", "ωB97M-V": 23.3, "PBE0-D3(BJ)": 10.5, "r²SCAN-D4": 21.1, "LC-ωPBE-D3(BJ)": 19.7, "ωB97M-V in C-PCM": 15.6}, {"member": "GaF₂(H₂O)–OGa(OH)₂(H₂O)", "note": "Hydrolysis. The cluster's form has OH(Ga) and OH(Ga)(Ga) in place of the named form's O(Ga)(Ga) and OH₂(Ga), since none was found that is clearly lower by ωB97M-V.", "ωB97M-V": 30.5, "PBE0-D3(BJ)": 25.6, "r²SCAN-D4": 28.9, "LC-ωPBE-D3(BJ)": 28.9, "ωB97M-V in C-PCM": 26.9}, {"member": "InF₂(H₂O)–OIn(OH)₂(H₂O)", "note": "Hydrolysis. The cluster's form has OH(In) and OH(In)(In) in place of the named form's O(In)(In) and OH₂(In), since none was found that is clearly lower by ωB97M-V.", "ωB97M-V": 31.7, "PBE0-D3(BJ)": 26.8, "r²SCAN-D4": 29.2, "LC-ωPBE-D3(BJ)": 29.6, "ωB97M-V in C-PCM": 40.4}, {"member": "ScF₂(H₂O)–OSc(OH)₂(H₂O)", "note": "Hydrolysis. The cluster's form has OH(Sc) and OH(Sc)(Sc) in place of the named form's O(Sc)(Sc) and OH₂(Sc), since none was found that is clearly lower by ωB97M-V.", "ωB97M-V": 38.6, "PBE0-D3(BJ)": 40.8, "r²SCAN-D4": 34.9, "LC-ωPBE-D3(BJ)": 37.7, "ωB97M-V in C-PCM": 44.0}], "agreement": {"margin": 4.0, "all methods": {"on_each_member's_sign": {"agree": 4, "disagree": 0}, "on_each_pair's_order": {"agree": 4, "disagree": 0, "too_close_to_tell": 2}}, "PBE0-D3(BJ) against ωB97M-V": {"on_each_member's_sign": {"agree": 4, "disagree": 0}, "on_each_pair's_order": {"agree": 5, "disagree": 0, "too_close_to_tell": 1}, "mean_difference": -5.1, "mean_absolute_difference_as_percent_of_the_mean_size": 20.0, "mean_absolute_difference_in_changes_between_members_as_percent_of_their_mean_size": 95.5}, "r²SCAN-D4 against ωB97M-V": {"on_each_member's_sign": {"agree": 4, "disagree": 0}, "on_each_pair's_order": {"agree": 5, "disagree": 0, "too_close_to_tell": 1}, "mean_difference": -2.5, "mean_absolute_difference_as_percent_of_the_mean_size": 8.1, "mean_absolute_difference_in_changes_between_members_as_percent_of_their_mean_size": 14.0}, "LC-ωPBE-D3(BJ) against ωB97M-V": {"on_each_member's_sign": {"agree": 4, "disagree": 0}, "on_each_pair's_order": {"agree": 5, "disagree": 0, "too_close_to_tell": 1}, "mean_difference": -2.05, "mean_absolute_difference_as_percent_of_the_mean_size": 6.6, "mean_absolute_difference_in_changes_between_members_as_percent_of_their_mean_size": 18.3}, "ωB97M-V in C-PCM against ωB97M-V": {"on_each_member's_sign": {"agree": 4, "disagree": 0}, "on_each_pair's_order": {"agree": 4, "disagree": 0, "too_close_to_tell": 2}, "mean_difference": 0.7, "mean_absolute_difference_as_percent_of_the_mean_size": 20.5, "mean_absolute_difference_in_changes_between_members_as_percent_of_their_mean_size": 123.6}}}, {"quantity": "the path's highest free energy above the separate reactants at 25 °C, in kJ/mol", "methods_and_checks": ["Each cluster is a free molecule, whose name gives the bond that breaks after a dash, or as atoms 1 and 2 of its SMILES, and one step's rate isn't a film's etch rate. The functionals' values are def2-TZVPD single points by PySCF 2.15.1, in SMD water unless another continuum is named, on B3LYP-D4's structures, which a learned potential proposed, and with B3LYP-D4's vibrations. Any CCSD(T) is Psi4 1.11's DLPNO, with MP2's correction to the basis limit and ωB97M-V's solvation. The separate reactants are the cluster alone, and the etchant with its waters, each at 1 mol/L but for water, which is pure. Every method's barrier is along the path whose top is the lowest found by ωB97M-V, though it may start from a minimum beside that path, and every method's highest free energy is on that same path, which needn't be the lowest by the other methods. These calculations missed their check against measurements. ωB97M-V's barriers are 13 kJ/mol (17%) off on average for molecules in water, and order 49 of 53 clearly different pairs rightly, but its differences are about as far off as the measured ones are large. Against films' etch rates it's 27 kJ/mol (30%) off for Si, Ge and their compounds, and 44 (54%) too low for metals' oxides. It orders only 24 of 35 clear pairs of films rightly, and wrongly makes nitride faster than silica in dilute HF, and Ge slower than Si in H₂O₂.", "A metal starts with at most four neighbours here, fewer than it has in many solids, and so may react far more easily than its film. Its levels include its uptake of water, which is taken to be fast, so they aren't like for like with a nonmetal's. It can take up only the case's own few waters, which it shares with any second metal, so it may still have too few.", "Water's own path also runs in such a bath, so a barrier above water's doesn't mean that this etchant slows the step."], "members": [{"member": "AlF₂(H₂O)–OAl(OH)₂(H₂O)", "ωB97M-V": -41.7, "PBE0-D3(BJ)": -40.1, "r²SCAN-D4": -45.3, "LC-ωPBE-D3(BJ)": -35.2, "ωB97M-V in C-PCM": -69.8}, {"member": "GaF₂(H₂O)–OGa(OH)₂(H₂O)", "ωB97M-V": -43.0, "PBE0-D3(BJ)": -40.2, "r²SCAN-D4": -51.4, "LC-ωPBE-D3(BJ)": -33.3, "ωB97M-V in C-PCM": -71.3}, {"member": "InF₂(H₂O)–OIn(OH)₂(H₂O)", "ωB97M-V": -65.7, "PBE0-D3(BJ)": -50.1, "r²SCAN-D4": -78.3, "LC-ωPBE-D3(BJ)": -51.0, "ωB97M-V in C-PCM": -102.0}, {"member": "ScF₂(H₂O)–OSc(OH)₂(H₂O)", "ωB97M-V": -71.5, "PBE0-D3(BJ)": -46.0, "r²SCAN-D4": -71.5, "LC-ωPBE-D3(BJ)": -55.6, "ωB97M-V in C-PCM": -109.5}], "agreement": {"margin": 4.0, "all methods": {"on_each_member's_sign": {"agree": 4, "disagree": 0}, "on_each_pair's_order": {"agree": 4, "disagree": 1, "too_close_to_tell": 1}}, "PBE0-D3(BJ) against ωB97M-V": {"on_each_member's_sign": {"agree": 4, "disagree": 0}, "on_each_pair's_order": {"agree": 4, "disagree": 1, "too_close_to_tell": 1}, "mean_difference": 11.4, "mean_absolute_difference_as_percent_of_the_mean_size": 20.5, "mean_absolute_difference_in_changes_between_members_as_percent_of_their_mean_size": 75.4}, "r²SCAN-D4 against ωB97M-V": {"on_each_member's_sign": {"agree": 4, "disagree": 0}, "on_each_pair's_order": {"agree": 4, "disagree": 1, "too_close_to_tell": 1}, "mean_difference": -6.15, "mean_absolute_difference_as_percent_of_the_mean_size": 11.1, "mean_absolute_difference_in_changes_between_members_as_percent_of_their_mean_size": 38.0}, "LC-ωPBE-D3(BJ) against ωB97M-V": {"on_each_member's_sign": {"agree": 4, "disagree": 0}, "on_each_pair's_order": {"agree": 5, "disagree": 0, "too_close_to_tell": 1}, "mean_difference": 11.7, "mean_absolute_difference_as_percent_of_the_mean_size": 21.1, "mean_absolute_difference_in_changes_between_members_as_percent_of_their_mean_size": 29.6}, "ωB97M-V in C-PCM against ωB97M-V": {"on_each_member's_sign": {"agree": 4, "disagree": 0}, "on_each_pair's_order": {"agree": 5, "disagree": 0, "too_close_to_tell": 1}, "mean_difference": -32.7, "mean_absolute_difference_as_percent_of_the_mean_size": 58.9, "mean_absolute_difference_in_changes_between_members_as_percent_of_their_mean_size": 33.6}}}]}